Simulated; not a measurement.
{"formula": "Cs2Ca2Si3O9", "space_group": "Pc", "property": "effective masses", "method": {"name": "r²SCAN without spin–orbit coupling or phonons, as the bare bands' conductivity masses, averaged over each edge's carriers at 300 K", "program": "The DFT code and BoltzTraP2 26.3.1", "known_error": "We have no test on bands as narrow as its holes', whose masses depend strongly on the functional, and whose real carriers often hop as small polarons, while in our tests the electrons' masses of 12 semiconductors were 8% off HSE06's."}, "notes": ["A carrier's mass is the harmonic mean over directions.", "The distance to the next band is the least at one k-point, among the states within 0.1 eV of the edge.", "A density-of-states mass gives the effective density of states at 300 K, and can lie under the conductivity mass where a band isn't parabolic.", "Values are capped at 50 mₑ. A heavier mass is only rough, and the interpolation's noise can make it far too light.", "Coordinates of k are in the reciprocal axes of the conventional cell.", "The remaining notes are on the crystal's structure and ground state.", "The gap in r²SCAN is typically 20 to 30% too narrow, by our tests."], "structure": {"cell": {"a": 6.654, "b": 7.52, "c": 12.297, "beta": 119.56}, "sites": [["Cs", "2a", 0, 0.1031, 0], ["Cs", "2a", 0.3901, 0.1591, 0.3739], ["Ca", "2a", 0.4391, 0.3376, 0.689], ["Ca", "2a", 0.9133, 0.4371, 0.4161], ["Si", "2a", 0.4398, 0.3572, 0.9569], ["Si", "2a", 0.6808, 0.0785, 0.1832], ["Si", "2a", 0.9866, 0.2546, 0.7175], ["O", "2a", 0.039, 0.3258, 0.611], ["O", "2a", 0.2422, 0.2266, 0.8459], ["O", "2a", 0.3134, 0.4907, 0.0071], ["O", "2a", 0.4656, 0.0446, 0.6588], ["O", "2a", 0.5737, 0.4498, 0.8925], ["O", "2a", 0.6109, 0.2124, 0.0626], ["O", "2a", 0.7937, 0.1868, 0.3118], ["O", "2a", 0.8251, 0.3704, 0.7525], ["O", "2a", 0.8855, 0.0486, 0.6819]], "relaxed_in": "r²SCAN", "starting_structure": "a guess, made by putting other elements into another crystal's structure, and relaxing or resizing it with learned potentials"}, "values": {"electron_mass_mₑ": 0.49, "electron_masses_by_direction_mₑ": {"at 16° from the normal to the ab plane": 0.47, "along b": 0.48, "at 16° from a": 0.54}, "electron_density_of_states_mass_mₑ": 0.49, "effective_density_of_conduction_states_at_300_K_per_cm3": 8.5e+18, "conduction_bottom_at": "Γ", "distance_to_the_next_conduction_band_eV": 1.09, "hole_mass_mₑ": 22, "hole_masses_by_direction_mₑ": {"at 5° from a": 12, "along b": 29, "at 5° from the normal to the ab plane": "over 50"}, "hole_density_of_states_mass_mₑ": 19, "effective_density_of_valence_states_at_300_K_per_cm3": 2e+21, "valence_top_at": "zone-boundary point k = (0, 0.5, 0)", "distance_to_the_next_valence_band_eV": 0.0}, "ground_state": {"method": "r²SCAN", "program": "dft", "energy_above_hull_meV_per_atom": 0, "magnetic_order": "none"}, "notes_on_the_results": {"notes": ["The valence band comes within 0.02 eV of its top at Γ too.", "Holes, whose edge lies at the zone-boundary point k = (0, 0.5, 0): 11.9 mₑ at 5° from a, 29.1 along b and 67 at 5° from the normal to the ab plane, with a harmonic mean of 22.5. Their band comes within 0.02 eV of that edge at Γ, where the gap counts as direct. Their density-of-states mass, with all bands and valleys, is 18.7 mₑ. Two bands meet at the edge, to within 5 meV."]}, "run_times": {"this_property": ["r²SCAN single point with band energies, 6 runs (32 atoms, 24 k-points): from 10 s (bands at 5 k-points) to 1.7 min (bands at 160 k-points) on 16 vCPUs, summing to 6.3 min.", "BoltzTraP2, band interpolation and Boltzmann transport (32 atoms, 11 bands, 326 irreducible k-points): 10 s on 4 vCPUs (Intel Xeon).", "Together these used 1.7 vCPU-hours."]}}